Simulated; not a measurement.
{"series": "Paramagnetic pairs with C on a site of N in wurtzite AlN, at the charge -1", "what_changes": "its partner (a small v is a vacancy)", "about": "These values are gathered from the members' own records, and the series may have further members that aren't given here. A pair of members is compared in the methods that have both. The methods disagree on it if two put it in opposite orders, each by more than any stated margin, and it's otherwise too close to tell if one is within that margin. Signs are counted likewise. A percentage is null where the mean size is within the margin. Agreement between methods doesn't show that they're right.", "quantities": [{"quantity": "the principal hyperfine coupling of ²⁷Al, for the shell and along the axis where it's largest in HSE06, in MHz", "methods_and_checks": ["These are calculated by DFT in VASP, in HSE06, a dielectric-dependent PBE0, r²SCAN and PBEsol, all at HSE06's static structure, with no spin–orbit coupling. Even in the hybrids, a small isotropic part can be off by tens of per cent or more for that reason, as each record's tests on radicals show. Each cell has one k-point. For the same spin density a coupling goes as 1/S. Against measured couplings, HSE06's median error in size was 7% for nuclei other than transition-metal guests' own, which passed our check, and 39% for those, which missed it: d³ and d⁵ ions were too small, and the d⁷ and d⁸ ions of Co, Ni and Cu too large."], "members": [{"member": "Be_Al, S = 1/2", "HSE06": -27.9, "DD-PBE0": -27.7, "r²SCAN": -30.6, "PBEsol": -24.0}, {"member": "C_N, S = 1/2", "HSE06": 86.4, "DD-PBE0": 87.0, "r²SCAN": 87.0, "PBEsol": 81.4}, {"member": "Ca_Al, S = 1/2", "HSE06": -34.4, "DD-PBE0": -34.1, "r²SCAN": -37.2, "PBEsol": -28.5}, {"member": "Ge_Al, S = 1/2", "note": "never the lowest charge. In PBEsol this coupling differs between the one k-point and a mesh by 26% of the larger.", "HSE06": 18.1, "DD-PBE0": 18.2, "r²SCAN": 18.8, "PBEsol": 20.4}, {"member": "H_i, S = 1/2", "note": "never the lowest charge", "HSE06": 195.0, "DD-PBE0": 196.0, "r²SCAN": 199.0, "PBEsol": 186.0}, {"member": "Hf_Al, S = 1/2", "HSE06": 38.4, "DD-PBE0": 39.3, "r²SCAN": 42.5, "PBEsol": 47.9}, {"member": "Mg_Al, S = 1/2", "HSE06": -31.5, "DD-PBE0": -31.3, "r²SCAN": -34.0, "PBEsol": -25.9}, {"member": "O_N, S = 1/2", "note": "never the lowest charge", "HSE06": 248.0, "DD-PBE0": 249.0, "r²SCAN": 241.0, "PBEsol": 233.0}, {"member": "Ti_Al, S = 1/2", "note": "the PAW file's error in its metal's a is large", "HSE06": 18.0, "DD-PBE0": 18.3, "r²SCAN": 19.7, "PBEsol": 22.4}, {"member": "Zn_Al, S = 1/2", "HSE06": -27.9, "DD-PBE0": -27.7, "r²SCAN": -29.0, "PBEsol": -22.3}, {"member": "Zr_Al, S = 1/2", "note": "a small coupling of Zr is rough; the PAW file's error in its metal's a is large. In PBEsol this coupling differs between the one k-point and a mesh by 24% of the larger.", "HSE06": 50.5, "DD-PBE0": 50.8, "r²SCAN": 57.1, "PBEsol": 60.9}, {"member": "v_Al, S = 1/2", "note": "never the lowest charge", "HSE06": -30.3, "DD-PBE0": -30.1, "r²SCAN": -29.9, "PBEsol": -22.8}, {"member": "v_N, S = 1/2", "HSE06": 220.0, "DD-PBE0": 219.0, "r²SCAN": 229.0, "PBEsol": 211.0}], "agreement": {"margin": 1.0, "all methods": {"on_each_member's_sign": {"agree": 13, "disagree": 0}, "on_each_pair's_order": {"agree": 74, "disagree": 1, "too_close_to_tell": 3}}, "DD-PBE0 against HSE06": {"on_each_member's_sign": {"agree": 13, "disagree": 0}, "on_each_pair's_order": {"agree": 76, "disagree": 0, "too_close_to_tell": 2}, "mean_difference": 0.331, "mean_absolute_difference_as_percent_of_the_mean_size": 0.6, "mean_absolute_difference_in_changes_between_members_as_percent_of_their_mean_size": 0.5}, "r²SCAN against HSE06": {"on_each_member's_sign": {"agree": 13, "disagree": 0}, "on_each_pair's_order": {"agree": 74, "disagree": 0, "too_close_to_tell": 4}, "mean_difference": 0.846, "mean_absolute_difference_as_percent_of_the_mean_size": 4.2, "mean_absolute_difference_in_changes_between_members_as_percent_of_their_mean_size": 4.5}, "PBEsol against HSE06": {"on_each_member's_sign": {"agree": 13, "disagree": 0}, "on_each_pair's_order": {"agree": 74, "disagree": 1, "too_close_to_tell": 3}, "mean_difference": 1.32, "mean_absolute_difference_as_percent_of_the_mean_size": 9.1, "mean_absolute_difference_in_changes_between_members_as_percent_of_their_mean_size": 8.0}}}, {"quantity": "the principal hyperfine coupling of ¹⁴N, for the shell and along the axis where it's largest in HSE06, in MHz", "methods_and_checks": ["These are calculated by DFT in VASP, in HSE06, a dielectric-dependent PBE0, r²SCAN and PBEsol, all at HSE06's static structure, with no spin–orbit coupling. Even in the hybrids, a small isotropic part can be off by tens of per cent or more for that reason, as each record's tests on radicals show. Each cell has one k-point. For the same spin density a coupling goes as 1/S. Against measured couplings, HSE06's median error in size was 7% for nuclei other than transition-metal guests' own, which passed our check, and 39% for those, which missed it: d³ and d⁵ ions were too small, and the d⁷ and d⁸ ions of Co, Ni and Cu too large."], "members": [{"member": "Be_Al, S = 1/2", "HSE06": 9.5, "DD-PBE0": 9.45, "r²SCAN": 10.6, "PBEsol": 8.98}, {"member": "C_N, S = 1/2", "HSE06": 6.28, "DD-PBE0": 6.25, "r²SCAN": 7.21, "PBEsol": 6.1}, {"member": "Ca_Al, S = 1/2", "HSE06": 13.2, "DD-PBE0": 13.2, "r²SCAN": 14.7, "PBEsol": 12.6}, {"member": "Ge_Al, S = 1/2", "note": "never the lowest charge", "HSE06": 82.5, "DD-PBE0": 82.5, "r²SCAN": 85.3, "PBEsol": 73.8}, {"member": "H_i, S = 1/2", "note": "never the lowest charge", "HSE06": 11.4, "DD-PBE0": 11.4, "r²SCAN": 12.9, "PBEsol": 11.0}, {"member": "Hf_Al, S = 1/2", "note": "In PBEsol this coupling differs between the one k-point and a mesh by 12% of the larger.", "HSE06": 43.7, "DD-PBE0": 43.9, "r²SCAN": 46.8, "PBEsol": 46.0}, {"member": "Mg_Al, S = 1/2", "HSE06": 11.1, "DD-PBE0": 11.1, "r²SCAN": 12.4, "PBEsol": 10.3}, {"member": "O_N, S = 1/2", "note": "never the lowest charge", "HSE06": 33.9, "DD-PBE0": 33.9, "r²SCAN": 35.8}, {"member": "Ti_Al, S = 1/2", "note": "the PAW file's error in its metal's a is large", "HSE06": -4.77, "DD-PBE0": -4.73, "r²SCAN": -3.06, "PBEsol": -5.07}, {"member": "Zn_Al, S = 1/2", "HSE06": 9.77, "DD-PBE0": 9.72, "r²SCAN": 10.8, "PBEsol": 8.9}, {"member": "Zr_Al, S = 1/2", "note": "a small coupling of Zr is rough; the PAW file's error in its metal's a is large. In PBEsol this coupling differs between the one k-point and a mesh by 57% of the larger.", "HSE06": 4.88, "DD-PBE0": 4.95, "r²SCAN": 7.29, "PBEsol": 9.73}, {"member": "v_Al, S = 1/2", "note": "never the lowest charge", "HSE06": 102.0, "DD-PBE0": 102.0, "r²SCAN": 119.0, "PBEsol": 75.3}, {"member": "v_N, S = 1/2", "HSE06": 29.9, "DD-PBE0": 29.9, "r²SCAN": 32.1, "PBEsol": 28.7}]}]}